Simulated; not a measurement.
{"series": "Adsorption of Ru(C6H6)(chd) on H-ended (100) faces", "what_changes": "the semiconductor", "about": "These values are gathered from the members' own records, and the series may have further members that aren't given here. A pair of members is compared in the methods that have both. The methods disagree on it if two put it in opposite orders, each by more than any stated margin, and it's otherwise too close to tell if one is within that margin. Signs are counted likewise. A percentage is null where the mean size is within the margin. Agreement between methods doesn't show that they're right.", "quantities": [{"quantity": "adsorption energy, in eV", "methods_and_checks": ["Plane-wave PAW DFT, with one adsorbate in a periodic slab's cell. A learned potential proposed the poses, r²SCAN+rVV10 relaxed the best, and the other functionals took its lowest structure, which they relaxed again on metals and left as it was elsewhere, so another form may be lower in them. Each value is for the lowest structure found in which the adsorbate stays whole, counted from the clean slab and the free adsorbate, and is negative for binding. A member that reacted in every start, or in effect in its lowest structure, is missing. Reactions weren't searched for and no barrier was calculated, so a member with no remark on a lower product may be only metastable too. Members can also differ in their cell, as each one's coverage shows, and unlike surfaces in their slab's thickness and in how fully they're ended."], "members": [{"member": "diamond(100)-(2×1), with one H on each dimer atom", "note": "1.0 per nm²; no bond to the surface; its class is unchecked against measurements", "r²SCAN+rVV10": -0.57, "rev-vdW-DF2": -0.48, "RPBE-D3": -0.55, "HSE06-D3": -0.6, "ωB97M-V": -0.7}, {"member": "Si(100)-(2×1), with one H on each dimer atom", "note": "0.8 per nm²; no bond to the surface; its class is unchecked against measurements", "r²SCAN+rVV10": -0.58, "rev-vdW-DF2": -0.55, "RPBE-D3": -0.55, "HSE06-D3": -0.71, "ωB97M-V": -0.71}, {"member": "Si₀.₅Ge₀.₅(100)-(2×1), with one H on each dimer atom", "note": "0.8 per nm²; no bond to the surface; the search also met a lower product of a reaction, at -0.62 eV in r²SCAN+rVV10; its class is unchecked against measurements", "r²SCAN+rVV10": -0.59, "rev-vdW-DF2": -0.55, "RPBE-D3": -0.57, "HSE06-D3": -0.74, "ωB97M-V": -0.73}], "agreement": {"margin": 0.05, "all methods": {"on_each_member's_sign": {"agree": 3, "disagree": 0}, "on_each_pair's_order": {"agree": 0, "disagree": 0, "too_close_to_tell": 3}}, "rev-vdW-DF2 against r²SCAN+rVV10": {"on_each_member's_sign": {"agree": 3, "disagree": 0}, "on_each_pair's_order": {"agree": 0, "disagree": 0, "too_close_to_tell": 3}, "mean_difference": 0.0533, "mean_absolute_difference_as_percent_of_the_mean_size": 9.2, "mean_absolute_difference_in_changes_between_members_as_percent_of_their_mean_size": null}, "RPBE-D3 against r²SCAN+rVV10": {"on_each_member's_sign": {"agree": 3, "disagree": 0}, "on_each_pair's_order": {"agree": 0, "disagree": 0, "too_close_to_tell": 3}, "mean_difference": 0.0233, "mean_absolute_difference_as_percent_of_the_mean_size": 4.0, "mean_absolute_difference_in_changes_between_members_as_percent_of_their_mean_size": null}, "HSE06-D3 against r²SCAN+rVV10": {"on_each_member's_sign": {"agree": 3, "disagree": 0}, "on_each_pair's_order": {"agree": 0, "disagree": 0, "too_close_to_tell": 3}, "mean_difference": -0.103, "mean_absolute_difference_as_percent_of_the_mean_size": 17.8, "mean_absolute_difference_in_changes_between_members_as_percent_of_their_mean_size": null}, "ωB97M-V against r²SCAN+rVV10": {"on_each_member's_sign": {"agree": 3, "disagree": 0}, "on_each_pair's_order": {"agree": 0, "disagree": 0, "too_close_to_tell": 3}, "mean_difference": -0.133, "mean_absolute_difference_as_percent_of_the_mean_size": 23.0, "mean_absolute_difference_in_changes_between_members_as_percent_of_their_mean_size": null}}}]}